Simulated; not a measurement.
{"series": "Adsorption of N2 on bixbyite In₂O₃(111)", "what_changes": "how the surface is ended", "about": "These values are gathered from the members' own records, and the series may have further members that aren't given here. A pair of members is compared in the methods that have both. The methods disagree on it if two put it in opposite orders, each by more than any stated margin, and it's otherwise too close to tell if one is within that margin. Signs are counted likewise. A percentage is null where the mean size is within the margin. Agreement between methods doesn't show that they're right.", "quantities": [{"quantity": "adsorption energy, in eV", "methods_and_checks": ["Plane-wave PAW DFT, with one adsorbate in a periodic slab's cell. A learned potential proposed the poses, r²SCAN+rVV10 relaxed the best, and the other functionals took its lowest structure, which they relaxed again on metals and left as it was elsewhere, so another form may be lower in them. Each value is for the lowest structure found in which the adsorbate stays whole, counted from the clean slab and the free adsorbate, and is negative for binding. A member that reacted in every start, or in effect in its lowest structure, is missing. Reactions weren't searched for and no barrier was calculated, so a member with no remark on a lower product may be only metastable too. Members can also differ in their cell, as each one's coverage shows, and unlike surfaces in their slab's thickness and in how fully they're ended."], "members": [{"member": "bare bixbyite In₂O₃(111)", "note": "0.6 per nm²; no bond to the surface", "r²SCAN+rVV10": -0.24, "rev-vdW-DF2": -0.17, "RPBE-D3": -0.18, "HSE06-D3": -0.23, "ωB97M-V": -0.24}, {"member": "fluorinated bixbyite In₂O₃(111), with 3.4 bridging F per nm²", "note": "0.6 per nm²; N partly bonded to the surface's In at 2.71 Å; its class is unchecked against measurements", "r²SCAN+rVV10": -0.27, "rev-vdW-DF2": -0.19, "RPBE-D3": -0.15, "HSE06-D3": -0.26, "ωB97M-V": -0.26}, {"member": "hydroxylated bixbyite In₂O₃(111), with 3.4 bridging OH per nm²", "note": "0.6 per nm²; N partly bonded to the surface's In at 2.81 Å; its class is unchecked against measurements", "r²SCAN+rVV10": -0.21, "rev-vdW-DF2": -0.14, "RPBE-D3": -0.13, "HSE06-D3": -0.21, "ωB97M-V": -0.2}], "agreement": {"margin": 0.05, "all methods": {"on_each_member's_sign": {"agree": 3, "disagree": 0}, "on_each_pair's_order": {"agree": 0, "disagree": 0, "too_close_to_tell": 3}}, "rev-vdW-DF2 against r²SCAN+rVV10": {"on_each_member's_sign": {"agree": 3, "disagree": 0}, "on_each_pair's_order": {"agree": 0, "disagree": 0, "too_close_to_tell": 3}, "mean_difference": 0.0733, "mean_absolute_difference_as_percent_of_the_mean_size": 30.6, "mean_absolute_difference_in_changes_between_members_as_percent_of_their_mean_size": null}, "RPBE-D3 against r²SCAN+rVV10": {"on_each_member's_sign": {"agree": 3, "disagree": 0}, "on_each_pair's_order": {"agree": 0, "disagree": 0, "too_close_to_tell": 3}, "mean_difference": 0.0867, "mean_absolute_difference_as_percent_of_the_mean_size": 36.1, "mean_absolute_difference_in_changes_between_members_as_percent_of_their_mean_size": null}, "HSE06-D3 against r²SCAN+rVV10": {"on_each_member's_sign": {"agree": 3, "disagree": 0}, "on_each_pair's_order": {"agree": 0, "disagree": 0, "too_close_to_tell": 3}, "mean_difference": 0.00667, "mean_absolute_difference_as_percent_of_the_mean_size": 2.8, "mean_absolute_difference_in_changes_between_members_as_percent_of_their_mean_size": null}, "ωB97M-V against r²SCAN+rVV10": {"on_each_member's_sign": {"agree": 3, "disagree": 0}, "on_each_pair's_order": {"agree": 1, "disagree": 0, "too_close_to_tell": 2}, "mean_difference": 0.00667, "mean_absolute_difference_as_percent_of_the_mean_size": 2.8, "mean_absolute_difference_in_changes_between_members_as_percent_of_their_mean_size": null}}}]}